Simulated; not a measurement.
{"formula": "S4Br2O15", "space_group": "P1", "property": "band gap", "method": {"name": "HSE06, without phonons or spin–orbit coupling, but for the values that name the coupling", "program": "dft", "known_error": "In our tests on crystals other than halides to which it gave 4 to 6 eV, HSE06 missed 14 measured band gaps by 0.4 eV on average, nearly always too narrow, and 28 edges of absorption by as much, either way."}, "notes": ["HSE06's band edges were sought on its k-mesh, at points where the ground state's bands lie at or near their edges, and where its own levels pointed to a narrower gap. So a place that symmetry doesn't fix is usually taken from those bands, and is only rough.", "Coordinates of k are in the reciprocal axes of the conventional cell."], "values": {"band_gap_eV": 4.11, "gap_type": "indirect, but nearly direct", "valence_top_at": "near k = (−0.08, 0.25, 0.37)", "conduction_bottom_at": "zone-boundary point k = (−0.5, 0.5, 0.5)", "least_direct_gap_eV": 4.12, "least_direct_gap_at": "zone-boundary point k = (0, 0.5, −0.5)", "band_gap_with_spin_orbit_eV": 4.09}, "structure": {"cell": {"a": 5.322, "b": 6.574, "c": 8.725, "alpha": 95.52, "beta": 94.21, "gamma": 108.46}, "sites": [["S", "1a", 0, 0, 0], ["S", "1a", 0.1665, 0.5193, 0.6301], ["S", "1a", 0.5753, 0.0433, 0.4188], ["S", "1a", 0.8228, 0.5541, 0.058], ["Br", "1a", 0.2985, 0.9935, 0.725], ["Br", "1a", 0.5236, 0.5792, 0.3347], ["O", "1a", 0.0525, 0.0742, 0.161], ["O", "1a", 0.0817, 0.5449, 0.0397], ["O", "1a", 0.1713, 0.532, 0.4603], ["O", "1a", 0.2528, 0.9613, 0.9455], ["O", "1a", 0.3022, 0.3819, 0.6886], ["O", "1a", 0.3203, 0.0164, 0.4914], ["O", "1a", 0.3949, 0.7574, 0.7107], ["O", "1a", 0.4775, 0.8257, 0.2846], ["O", "1a", 0.5836, 0.3827, 0.0082], ["O", "1a", 0.6171, 0.2109, 0.3204], ["O", "1a", 0.7884, 0.0284, 0.5205], ["O", "1a", 0.7801, 0.7534, 0.9782], ["O", "1a", 0.84, 0.6353, 0.2377], ["O", "1a", 0.8834, 0.1002, 0.8912], ["O", "1a", 0.9132, 0.5159, 0.6755]], "relaxed_in": "r²SCAN+rVV10", "starting_structure": "a guess, made by putting other elements into another crystal's structure, and relaxing or resizing it with learned potentials"}, "ground_state": {"method": "r²SCAN+rVV10", "program": "dft", "energy_above_hull_meV_per_atom": 37, "band_gap_eV": 2.91, "magnetic_order": "none"}, "notes_on_the_results": {"notes": ["The gap with spin–orbit coupling is HSE06's, less the 0.02 eV that the coupling takes from the gap in r²SCAN on this structure."]}, "run_times": {"this_property": ["HSE06 single point with band energies (21 atoms, 40 k-points, bands at 8 k-points): 67 s on 16 vCPUs (Intel Xeon).", "r²SCAN single point (21 atoms, 40 k-points): 23 s on 4 vCPUs (Intel Xeon).", "r²SCAN single point (21 atoms, 140 k-points): 33 s on 16 vCPUs (Intel Xeon).", "r²SCAN single point with band energies, 3 runs (21 atoms, 40 k-points): from 5 s (bands at 30 k-points) to 30 s (bands at 130 k-points) on 16 vCPUs, summing to 53 s.", "r²SCAN+SOC single point with band energies (21 atoms, 40 k-points, with a search for the band edges over many further k-points): 1.8 min on 16 vCPUs (Intel Xeon).", "Together these used 72 vCPU-minutes.", "Of these, the runs added for a study of the band edges with spin–orbit coupling (methods run: r²SCAN, r²SCAN+SOC) used 54 vCPU-minutes.", "A calculation may also rest on runs that weren't added for it."]}}